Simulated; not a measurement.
{"series": "Wet etching by OH⁻ with N(CH₃)₄⁺, with 3 further water molecules: Si(OH)₃ bound to a glass's dopant through O", "what_changes": "the group that leaves", "about": "These values are gathered from the members' own records, and the series may have further members that aren't given here. A pair of members is compared in the methods that have both. The methods disagree on it if two put it in opposite orders, each by more than any stated margin, and it's otherwise too close to tell if one is within that margin. Signs are counted likewise. A percentage is null where the mean size is within the margin. Agreement between methods doesn't show that they're right.", "quantities": [{"quantity": "the free-energy barrier at 25 °C, in kJ/mol, as the largest rise from the separate reactants, their complex or an intermediate", "methods_and_checks": ["Each cluster is a free molecule, whose name gives the bond that breaks after a dash, or as atoms 1 and 2 of its SMILES, and one step's rate isn't a film's etch rate. The functionals' values are def2-TZVPD single points by PySCF 2.15.1, in SMD water unless another continuum is named, on B3LYP-D4's structures, which a learned potential proposed, and with B3LYP-D4's vibrations. Any CCSD(T) is Psi4 1.11's DLPNO, with MP2's correction to the basis limit and ωB97M-V's solvation. The separate reactants are the cluster alone, and the etchant with its waters, each at 1 mol/L but for water, which is pure. Every method's barrier is along the path whose top is the lowest found by ωB97M-V, though it may start from a minimum beside that path, and every method's highest free energy is on that same path, which needn't be the lowest by the other methods. These calculations missed their check against measurements. ωB97M-V's barriers are 13 kJ/mol (17%) off on average for molecules in water, and order 49 of 53 clearly different pairs rightly, but its differences are about as far off as the measured ones are large. Against films' etch rates it's 27 kJ/mol (30%) off for Si, Ge and their compounds, and 44 (54%) too low for metals' oxides. It orders only 24 of 35 clear pairs of films rightly, and wrongly makes nitride faster than silica in dilute HF, and Ge slower than Si in H₂O₂.", "Water's own path also runs in such a bath, so a barrier above water's doesn't mean that this etchant slows the step.", "The etchant's parts start together, and the cost of bringing them together from a dilute bath is left out."], "members": [{"member": "Si(OH)₃–OSi(OH)₃", "note": "Associative. Its zero leaves out the coming together of C₄H₁₂N⁺ and OH⁻ from a dilute bath, whose free energy is +6 kJ/mol by ωB97M-V at 1 mol/L, from three waters round each.", "ωB97M-V": 58.3, "PBE0-D3(BJ)": 58.1, "r²SCAN-D4": 53.5, "LC-ωPBE-D3(BJ)": 55.7, "ωB97M-V in C-PCM": 56.3}, {"member": "Si(OH)₃–OB(OH)₂", "note": "Associative. Its zero leaves out the coming together of C₄H₁₂N⁺ and OH⁻ from a dilute bath, whose free energy is +6 kJ/mol by ωB97M-V at 1 mol/L, from three waters round each.", "ωB97M-V": 55.6, "PBE0-D3(BJ)": 59.4, "r²SCAN-D4": 53.6, "LC-ωPBE-D3(BJ)": 57.2, "ωB97M-V in C-PCM": 52.2}, {"member": "Si(OH)₃–OB(OH)₃⁻", "note": "Associative. Its zero leaves out the coming together of C₄H₁₂N⁺ and OH⁻ from a dilute bath, whose free energy is +6 kJ/mol by ωB97M-V at 1 mol/L, from three waters round each.", "ωB97M-V": 64.0, "PBE0-D3(BJ)": 73.7, "r²SCAN-D4": 68.7, "LC-ωPBE-D3(BJ)": 70.4, "ωB97M-V in C-PCM": 58.4}, {"member": "Si(OH)₃–OPO(OH)₂", "note": "Associative. Its zero leaves out the coming together of C₄H₁₂N⁺ and OH⁻ from a dilute bath, whose free energy is +6 kJ/mol by ωB97M-V at 1 mol/L, from three waters round each.", "ωB97M-V": 50.9, "PBE0-D3(BJ)": 55.8, "r²SCAN-D4": 52.1, "LC-ωPBE-D3(BJ)": 51.6, "ωB97M-V in C-PCM": 55.5}, {"member": "Si(OH)₃–OAs(OH)₂", "note": "Associative. Its zero leaves out the coming together of C₄H₁₂N⁺ and OH⁻ from a dilute bath, whose free energy is +6 kJ/mol by ωB97M-V at 1 mol/L, from three waters round each.", "ωB97M-V": 43.6, "PBE0-D3(BJ)": 47.7, "r²SCAN-D4": 43.4, "LC-ωPBE-D3(BJ)": 41.6, "ωB97M-V in C-PCM": 57.5}, {"member": "Si(OH)₃–OGe(OH)₃", "note": "Associative. Its zero leaves out the coming together of C₄H₁₂N⁺ and OH⁻ from a dilute bath, whose free energy is +6 kJ/mol by ωB97M-V at 1 mol/L, from three waters round each.", "ωB97M-V": 43.9, "PBE0-D3(BJ)": 48.9, "r²SCAN-D4": 45.4, "LC-ωPBE-D3(BJ)": 42.3, "ωB97M-V in C-PCM": 44.2}, {"member": "Si(OH)₃–OSO₂OH", "note": "Associative. Its zero leaves out the coming together of C₄H₁₂N⁺ and OH⁻ from a dilute bath, whose free energy is +6 kJ/mol by ωB97M-V at 1 mol/L, from three waters round each. Its record lists a doubt.", "ωB97M-V": 42.9, "PBE0-D3(BJ)": 45.4, "r²SCAN-D4": 43.9, "LC-ωPBE-D3(BJ)": 41.3, "ωB97M-V in C-PCM": 58.9}], "agreement": {"margin": 4.0, "all methods": {"on_each_member's_sign": {"agree": 7, "disagree": 0}, "on_each_pair's_order": {"agree": 5, "disagree": 2, "too_close_to_tell": 14}}, "PBE0-D3(BJ) against ωB97M-V": {"on_each_member's_sign": {"agree": 7, "disagree": 0}, "on_each_pair's_order": {"agree": 15, "disagree": 0, "too_close_to_tell": 6}, "mean_difference": 4.26, "mean_absolute_difference_as_percent_of_the_mean_size": 8.4, "mean_absolute_difference_in_changes_between_members_as_percent_of_their_mean_size": 34.3}, "r²SCAN-D4 against ωB97M-V": {"on_each_member's_sign": {"agree": 7, "disagree": 0}, "on_each_pair's_order": {"agree": 15, "disagree": 0, "too_close_to_tell": 6}, "mean_difference": 0.2, "mean_absolute_difference_as_percent_of_the_mean_size": 4.3, "mean_absolute_difference_in_changes_between_members_as_percent_of_their_mean_size": 35.3}, "LC-ωPBE-D3(BJ) against ωB97M-V": {"on_each_member's_sign": {"agree": 7, "disagree": 0}, "on_each_pair's_order": {"agree": 17, "disagree": 0, "too_close_to_tell": 4}, "mean_difference": 0.129, "mean_absolute_difference_as_percent_of_the_mean_size": 4.6, "mean_absolute_difference_in_changes_between_members_as_percent_of_their_mean_size": 35.0}, "ωB97M-V in C-PCM against ωB97M-V": {"on_each_member's_sign": {"agree": 7, "disagree": 0}, "on_each_pair's_order": {"agree": 5, "disagree": 2, "too_close_to_tell": 14}, "mean_difference": 3.4, "mean_absolute_difference_as_percent_of_the_mean_size": 12.8, "mean_absolute_difference_in_changes_between_members_as_percent_of_their_mean_size": 101.5}}}, {"quantity": "the path's highest free energy above the separate reactants at 25 °C, in kJ/mol", "methods_and_checks": ["Each cluster is a free molecule, whose name gives the bond that breaks after a dash, or as atoms 1 and 2 of its SMILES, and one step's rate isn't a film's etch rate. The functionals' values are def2-TZVPD single points by PySCF 2.15.1, in SMD water unless another continuum is named, on B3LYP-D4's structures, which a learned potential proposed, and with B3LYP-D4's vibrations. Any CCSD(T) is Psi4 1.11's DLPNO, with MP2's correction to the basis limit and ωB97M-V's solvation. The separate reactants are the cluster alone, and the etchant with its waters, each at 1 mol/L but for water, which is pure. Every method's barrier is along the path whose top is the lowest found by ωB97M-V, though it may start from a minimum beside that path, and every method's highest free energy is on that same path, which needn't be the lowest by the other methods. These calculations missed their check against measurements. ωB97M-V's barriers are 13 kJ/mol (17%) off on average for molecules in water, and order 49 of 53 clearly different pairs rightly, but its differences are about as far off as the measured ones are large. Against films' etch rates it's 27 kJ/mol (30%) off for Si, Ge and their compounds, and 44 (54%) too low for metals' oxides. It orders only 24 of 35 clear pairs of films rightly, and wrongly makes nitride faster than silica in dilute HF, and Ge slower than Si in H₂O₂.", "Water's own path also runs in such a bath, so a barrier above water's doesn't mean that this etchant slows the step.", "The etchant's parts start together, and the cost of bringing them together from a dilute bath is left out."], "members": [{"member": "Si(OH)₃–OSi(OH)₃", "ωB97M-V": 22.8, "PBE0-D3(BJ)": 16.9, "r²SCAN-D4": 10.9, "LC-ωPBE-D3(BJ)": 22.4, "ωB97M-V in C-PCM": 9.5}, {"member": "Si(OH)₃–OB(OH)₂", "ωB97M-V": 25.3, "PBE0-D3(BJ)": 24.6, "r²SCAN-D4": 17.6, "LC-ωPBE-D3(BJ)": 29.0, "ωB97M-V in C-PCM": 13.9}, {"member": "Si(OH)₃–OB(OH)₃⁻", "ωB97M-V": 48.5, "PBE0-D3(BJ)": 59.2, "r²SCAN-D4": 49.9, "LC-ωPBE-D3(BJ)": 59.6, "ωB97M-V in C-PCM": 36.7}, {"member": "Si(OH)₃–OPO(OH)₂", "ωB97M-V": -52.4, "PBE0-D3(BJ)": -50.0, "r²SCAN-D4": -53.2, "LC-ωPBE-D3(BJ)": -47.7, "ωB97M-V in C-PCM": -54.2}, {"member": "Si(OH)₃–OAs(OH)₂", "ωB97M-V": 22.8, "PBE0-D3(BJ)": 18.6, "r²SCAN-D4": 12.5, "LC-ωPBE-D3(BJ)": 21.6, "ωB97M-V in C-PCM": 13.4}, {"member": "Si(OH)₃–OGe(OH)₃", "ωB97M-V": 16.1, "PBE0-D3(BJ)": 17.1, "r²SCAN-D4": 8.1, "LC-ωPBE-D3(BJ)": 20.6, "ωB97M-V in C-PCM": 5.2}, {"member": "Si(OH)₃–OSO₂OH", "ωB97M-V": -99.6, "PBE0-D3(BJ)": -97.6, "r²SCAN-D4": -95.9, "LC-ωPBE-D3(BJ)": -98.0, "ωB97M-V in C-PCM": -92.8}], "agreement": {"margin": 4.0, "all methods": {"on_each_member's_sign": {"agree": 7, "disagree": 0}, "on_each_pair's_order": {"agree": 16, "disagree": 0, "too_close_to_tell": 5}}, "PBE0-D3(BJ) against ωB97M-V": {"on_each_member's_sign": {"agree": 7, "disagree": 0}, "on_each_pair's_order": {"agree": 16, "disagree": 0, "too_close_to_tell": 5}, "mean_difference": 0.757, "mean_absolute_difference_as_percent_of_the_mean_size": 9.4, "mean_absolute_difference_in_changes_between_members_as_percent_of_their_mean_size": 10.8}, "r²SCAN-D4 against ωB97M-V": {"on_each_member's_sign": {"agree": 7, "disagree": 0}, "on_each_pair's_order": {"agree": 17, "disagree": 0, "too_close_to_tell": 4}, "mean_difference": -4.8, "mean_absolute_difference_as_percent_of_the_mean_size": 15.2, "mean_absolute_difference_in_changes_between_members_as_percent_of_their_mean_size": 12.8}, "LC-ωPBE-D3(BJ) against ωB97M-V": {"on_each_member's_sign": {"agree": 7, "disagree": 0}, "on_each_pair's_order": {"agree": 16, "disagree": 0, "too_close_to_tell": 5}, "mean_difference": 3.43, "mean_absolute_difference_as_percent_of_the_mean_size": 9.5, "mean_absolute_difference_in_changes_between_members_as_percent_of_their_mean_size": 8.2}, "ωB97M-V in C-PCM against ωB97M-V": {"on_each_member's_sign": {"agree": 7, "disagree": 0}, "on_each_pair's_order": {"agree": 18, "disagree": 0, "too_close_to_tell": 3}, "mean_difference": -7.4, "mean_absolute_difference_as_percent_of_the_mean_size": 22.7, "mean_absolute_difference_in_changes_between_members_as_percent_of_their_mean_size": 13.6}}}]}